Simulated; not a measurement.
{"series": "Local modes of N_B–H_i in bulk hexagonal BN, by charge", "what_changes": "the charge", "about": "These values are gathered from the members' own records, and the series may have further members that aren't given here. A pair of members is compared in the methods that have both. The methods disagree on it if two put it in opposite orders, each by more than any stated margin, and it's otherwise too close to tell if one is within that margin. Signs are counted likewise. A percentage is null where the mean size is within the margin. Agreement between methods doesn't show that they're right.", "quantities": [{"quantity": "the harmonic wavenumber of the highest local vibrational mode of the defect's light atoms and their neighbours, in cm⁻¹", "methods_and_checks": ["Plane-wave PAW DFT in VASP, by finite displacements, in cells of 64 to 224 sites. Each method relaxes the defect itself, on one fixed lattice. A mode counts as local only outside the host's phonon bands, so a defect with none may still vibrate faster than one whose mode lies in a gap between them. Another method's value is for the mode that is highest in r²SCAN, though it may not be that method's own highest. It's r²SCAN's value times their ratio, which may be from a smaller cell or fewer k-points. A small v is a vacancy. For modes of H, r²SCAN passed a check against 43 measured lines, mostly stretches, in Si, Ge, III–V and II–VI compounds and oxides. Taking the anharmonic fundamental where one is given, it was 3.3% off on average and 12% at worst, and its changes between defects in one host were 15% off, with the right sign in all 61 that were over 3%. Ten of those stretches have only a harmonic value, which was 5% too high on average. With the same anharmonic shifts, HSE06 was about 4% off (mostly too high), PBEsol 6% (mostly too low) and RPBE 3%."], "members": [{"member": "0", "note": "In r²SCAN it lies 134% above the host's phonon bands. The light atom with the largest share is H (93%), which is nearest to N at 1.00 Å.", "r²SCAN": 3608.0, "HSE06": 3659.0, "PBEsol": 3491.0, "RPBE": 3563.0}, {"member": "+1", "note": "In r²SCAN it lies 89% above the host's phonon bands. The light atom with the largest share is H (92%), which is nearest to N at 1.05 Å.", "r²SCAN": 2906.0, "HSE06": 2990.0, "PBEsol": 2663.0, "RPBE": 2823.0}], "agreement": {"margin": 10.0, "all methods": {"on_each_member's_sign": {"agree": 2, "disagree": 0}, "on_each_pair's_order": {"agree": 1, "disagree": 0}}, "HSE06 against r²SCAN": {"on_each_member's_sign": {"agree": 2, "disagree": 0}, "on_each_pair's_order": {"agree": 1, "disagree": 0}, "mean_difference": 67.5, "mean_absolute_difference_as_percent_of_the_mean_size": 2.1, "mean_absolute_difference_in_changes_between_members_as_percent_of_their_mean_size": 4.7}, "PBEsol against r²SCAN": {"on_each_member's_sign": {"agree": 2, "disagree": 0}, "on_each_pair's_order": {"agree": 1, "disagree": 0}, "mean_difference": -180.0, "mean_absolute_difference_as_percent_of_the_mean_size": 5.5, "mean_absolute_difference_in_changes_between_members_as_percent_of_their_mean_size": 17.9}, "RPBE against r²SCAN": {"on_each_member's_sign": {"agree": 2, "disagree": 0}, "on_each_pair's_order": {"agree": 1, "disagree": 0}, "mean_difference": -64.0, "mean_absolute_difference_as_percent_of_the_mean_size": 2.0, "mean_absolute_difference_in_changes_between_members_as_percent_of_their_mean_size": 5.4}}}]}